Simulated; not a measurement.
{"formula": "PbPaF7", "space_group": "P2_1/m", "property": "effective masses", "method": {"name": "r²SCAN without spin–orbit coupling or phonons, as the bare bands' conductivity masses, averaged over each edge's carriers at 300 K", "program": "The DFT code and BoltzTraP2 26.3.1"}, "notes": ["A carrier's mass is the harmonic mean over directions.", "The distance to the next band is the least at one k-point, among the states within 0.1 eV of the edge.", "A density-of-states mass gives the effective density of states at 300 K, and can lie under the conductivity mass where a band isn't parabolic.", "Values are capped at 50 mₑ. A heavier mass is only rough, and the interpolation's noise can make it far too light.", "In reality an actinide's 5f bands are much changed by spin–orbit coupling and by correlation, which are left out, so the figures for any edge that is made of them are only a rough guide.", "Coordinates of k are in the reciprocal axes of the conventional cell.", "The remaining notes are on the crystal's structure and ground state.", "Few compounds of Pa have been made, so a missing competing phase is likelier than usual.", "Where empty 5f levels set the gap, that in r²SCAN can be far narrower than a hybrid functional's, and we haven't tested it against measurement.", "With spin–orbit coupling a gap in r²SCAN is usually too narrow, so it needn't be nearer the real one than the gap without."], "caution": "Some of these results are doubtful; see the notes after them.", "structure": {"cell": {"a": 5.064, "b": 7.592, "c": 7.054, "beta": 93.43}, "sites": [["Pb", "2e", 0.0151, 0.25, 0.3029], ["Pa", "2e", 0.4677, 0.25, 0.7889], ["F", "2e", 0.1323, 0.25, 0.9612], ["F", "2e", 0.6216, 0.25, 0.5109], ["F", "2e", 0.6397, 0.25, 0.0864], ["F", "4f", 0.1952, 0.066, 0.6436], ["F", "4f", 0.3007, 0.5168, 0.1948]], "relaxed_in": "r²SCAN", "starting_structure": "a guess, made by putting other elements into another crystal's structure, and relaxing or resizing it with learned potentials"}, "values": {"electron_mass_mₑ": 44, "electron_masses_by_direction_mₑ": {"at 3° from [101]": 22, "at 22° from [10−1]": "over 50", "along b": "over 50"}, "electron_density_of_states_mass_mₑ": 22, "effective_density_of_conduction_states_at_300_K_per_cm3": 2.6e+21, "conduction_bottom_at": "zone-boundary point k = (0.5, 0, −0.5)", "distance_to_the_next_conduction_band_eV": 0.0, "hole_mass_mₑ": 1.2, "hole_masses_by_direction_mₑ": {"along b": 0.93, "at 3° from [101]": 1.1, "at 21° from [10−1]": 2.3}, "hole_density_of_states_mass_mₑ": 1.3, "effective_density_of_valence_states_at_300_K_per_cm3": 3.6e+19, "valence_top_at": "zone-boundary point k = (0.5, 0, −0.5)", "distance_to_the_next_valence_band_eV": 0.58}, "ground_state": {"method": "r²SCAN", "program": "dft", "energy_above_hull_meV_per_atom": 0, "magnetic_order": "none"}, "notes_on_the_results": {"notes": ["Electrons, whose edge lies at the zone-boundary point k = (0.5, 0, −0.5): 22.4 mₑ at 3° from [101], 59 at 22° from [10−1] and 130 along b, with a harmonic mean of 43.6. Their density-of-states mass, with all bands and valleys, is 22.1 mₑ. At the edge's own wavevector, the next band lies 0.05 eV higher. Among the states within 0.1 eV of the edge, that vertical distance falls to zero."], "on_the_method": {"known_error": "We have no test on bands as narrow as its electrons', whose masses depend strongly on the functional, and whose real carriers often hop as small polarons."}}, "run_times": {"this_property": ["r²SCAN single point with band energies, 5 runs (18 atoms, 45 k-points): from 6 s (bands at 65 k-points) to 21 s (bands at 320 k-points) on 16 vCPUs (AMD EPYC), summing to 64 s.", "BoltzTraP2, band interpolation and Boltzmann transport (18 atoms, 10 bands, 432 irreducible k-points): 6 s on 4 vCPUs (AMD EPYC).", "Together these used 17 vCPU-minutes."]}}